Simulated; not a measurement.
{"material": "Pm-3m YPd₃(111) on P6₃/mmc BN(0001)", "family": "metals on semiconductors and insulators", "design": {"substrate": "BN", "film": "YPd3", "fit": 1}, "method": "One abrupt interface between two stoichiometric slabs in vacuum, at 0 K, with the film strained to the substrate. Indices are on the axes of each space group's standard setting. Each crystal was relaxed beforehand in r²SCAN+rVV10 in VASP. The learned potential PET-MAD ranked its faces and endings, and with D3 chose the arrangement, and but for magnetic metals and some other magnets set the film's thinning and inner displacements and each slab's far face, which DFT holds as they are. r²SCAN+rVV10 in our DFT code (PAW, 480 eV, dipole correction) relaxed up to 6 Å on each side of the interface, and the same atoms of each slab alone, for up to three pairs of endings. The values are those of the pair with the highest work of separation less the cost of its two cuts, which is the potential's less what the bare slabs gain in DFT. Band edges are those of the unstrained bulk crystals in HSE06, plus any spin–orbit shift from r²SCAN in VASP, lined up by the atoms' potentials in each slab's middle, and followed to the interface along any field there.", "check_against_measurements": {"summary": "The barriers were compared with published measurements on 249 pairs, whatever face was measured and with a pair's two barriers related by its measured gap, and were 0.45 eV off for electrons and 0.53 for holes (root mean square), with the largest misses on wide gaps. Their differences between two substrates under one metal beat predicting none, though for electrons only narrowly without the gaps of over 5 eV, but those between two metals on one substrate didn't: they were 0.44 eV off against 0.38, though 70% of those measured at 0.2 eV or more had the right sign. The works were compared with those of 62 pairs, mostly from liquid drops on ceramics or glass and then raised by 28% (the median by which the solid metals' calculated surface energies exceed their liquids' measured surface tensions), and were 0.76 J/m² too high on average, most of all on nitrides, SiC and diamond, and their differences were worse than predicting none (1.04 against 0.54 J/m²). The dipole is unchecked. Where two metals' barriers were calculated to differ by 0.65 eV or more, the measured difference was typically a third of that, so a ranking of metals is the calculation's, and may not hold in real contacts. The 25 electron barriers that were calculated at 0.6 eV or less, with 1.5 eV or more for holes, were 0.5 eV too low on average. About a fifth of the library was added after this comparison: most of its magnets, ordered alloys and semimetals, every crystal of over 24 atoms, and those with Pr, Nd or a noble gas. Eleven electron barriers with those metals, seven of them Cr's, were then 0.77 eV off, or 0.43 without Cr on BN, which was 2.2 eV too low. Three more were stopped unfinished.", "properties": {"electron barrier": {"bar": "missed, with an error in a change of substrate of 0.63 eV, against a bar of 0.40 and 1.31 for predicting no change", "least_change_taken_as_resolved": "0.65 eV"}, "hole barrier": {"bar": "missed, with an error in a change of substrate of 0.80 eV, against a bar of 0.40 and 1.71 for predicting no change", "least_change_taken_as_resolved": "0.8 eV"}}, "failed": {"a barrier's change between two metals on one substrate": "an error of 0.44 eV, against a bar of 0.40 and 0.38 for predicting no change", "work of separation": "an error in a change of 1.04 J/m², against a bar of 0.45 and 0.54 for predicting no change"}}, "known_limit": "Against measurements of liquid metals on crystals with a gap, this method's works of separation did worse than predicting no change. They are those of ideal, clean faces, and can be many times the measured ones, above all on diamond, SiC and nitrides.", "warnings": ["Nothing tests how far the two crystals would react in time, or whether this interface could be grown. Other faces, endings or oxygen contents can give very different values."], "substrate": {"formula": "BN", "space_group": "P6_3/mmc", "lattice_lengths_A": [2.502, 2.502, 6.471], "face": "(0001)", "cells_in_the_ending": 1, "outer_planes_before_relaxing": "BN, BN at 3.2 Å", "on_the_relaxed_bare_face": "each element's outermost atom lies at a depth of 0.0 Å for N and 0.0 Å for B", "hse06_gap_eV": 5.52, "r2scan_rvv10_gap_without_spin_orbit_coupling_eV": 4.72, "spin_orbit_coupling_included": false, "bare_ionisation_energy_eV": 6.65, "bare_electron_affinity_eV": 1.13}, "film": {"formula": "YPd3", "space_group": "Pm-3m", "lattice_lengths_A": [4.083, 4.083, 4.083], "face": "(111)", "cells_in_the_ending": 1, "outer_planes_before_relaxing": "YPd₃, YPd₃ at 2.4 Å", "on_the_relaxed_bare_face": "each element's outermost atom lies at a depth of 0.0 Å for Y and 0.1 Å for Pd", "note": "The lattice lengths are the unstrained crystal's, and the bare levels the strained film's.", "bare_work_function_eV": 4.15}, "fit": "3 cells of YPd₃(111) on 16 of BN(0001), with [11-2] along [11-20], in 86.8 Å² and 252 atoms; the film is strained by +0.1% and +0.1% in the plane and +0.0% along its normal", "values": {"electron_barrier_eV": 1.89, "hole_barrier_eV": 3.63, "work_of_separation_J_per_m2": 0.54, "shortest_distance_across_A": 2.93, "interface_dipole_eV": 1.13}, "standard_errors": {}, "definitions": {"electron_barrier_eV": "The substrate's conduction edge less the Fermi level.", "hole_barrier_eV": "The Fermi level less the substrate's valence edge.", "work_of_separation_J_per_m2": "The energy to part the interface into two relaxed slabs, with the film still strained.", "shortest_distance_across_A": "The shortest distance between an atom of the substrate and one of the film.", "interface_dipole_eV": "How far joining raises the film's levels against the substrate's, from where a common vacuum level puts them."}, "search": ["the learned potential PET-MAD, with D3's dispersion, relaxed 32 placings, and has a work of separation of 0.55 J/m² for this one", "BN ends, before relaxing and in one cell of its face, in BN, BN at 3.2 Å", "YPd₃ ends, before relaxing and in one cell of its face, in YPd₃, YPd₃ at 2.4 Å"], "other_endings": [], "bonding": "shortest distance across 2.93 Å (Y–N, the film's atom first); contacts within 1.17 times their covalent radii and 0.7 Å of both atoms' shortest: Y–N 1.2 per nm² at 2.93 Å, Y–B 1.2 per nm² at 3.15 Å", "structure": {"cell_A": [[10.009, 0.0, 0.0], [-5.005, 8.668, 0.0], [0.0, 0.0, 43.2]], "symbols": "B N B N B N B N B N B N B N B N B N B N B N B N B N B N B N B N B N B N B N B N B N B N B N B N B N B N B N B N B N B N B N B N B N B N B N B N B N B N B N B N B N B N B N B N B N B N B N B N B N B N B N B N B N B N B N B N B N B N B N B N B N B N B N B N B N B N B N B N B N B N B N B N B N B N B N B N B N B N B N B N B N B N B N B N B N B N B N B N B N B N B N B N B N B N B N B N Y Pd Pd Pd Y Pd Pd Pd Y Pd Pd Pd Y Pd Pd Pd Y Pd Pd Pd Y Pd Pd Pd Y Pd Pd Pd Y Pd Pd Pd Y Pd Pd Pd Y Pd Pd Pd Y Pd Pd Pd Y Pd Pd Pd Y Pd Pd Pd Y Pd Pd Pd Y Pd Pd Pd", "substrate_atoms": 192, "positions_from_the_learned_potential_A": [[0.02, 1.44, 7.07], [1.27, 0.72, 7.07], [1.24, 0.71, 10.4], [-0.01, 1.44, 10.4], [0.0, 1.44, 13.77], [1.25, 0.72, 13.77], [1.25, 0.72, 17.0], [0.0, 1.44, 17.0], [0.0, 1.45, 20.35], [1.26, 0.73, 20.35], [1.25, 0.73, 23.73], [0.0, 1.45, 23.66], [-1.23, 3.61, 7.07], [0.02, 2.89, 7.07], [-0.01, 2.88, 10.4], [-1.26, 3.6, 10.4], [-1.25, 3.61, 13.77], [0.0, 2.89, 13.77], [0.0, 2.89, 17.0], [-1.25, 3.61, 17.0], [-1.25, 3.62, 20.35], [0.0, 2.9, 20.35], [-0.0, 2.89, 23.63], [-1.25, 3.62, 23.56], [-2.49, 5.78, 7.07], [-1.23, 5.06, 7.07], [-1.26, 5.05, 10.4], [-2.51, 5.77, 10.4], [-2.5, 5.78, 13.77], [-1.25, 5.06, 13.77], [-1.25, 5.06, 17.0], [-2.5, 5.78, 17.0], [-2.5, 5.79, 20.35], [-1.25, 5.06, 20.35], [-1.25, 5.06, 23.54], [-2.5, 5.78, 23.57], [-3.74, 7.95, 7.07], [-2.49, 7.22, 7.07], [-2.51, 7.21, 10.4], [-3.76, 7.94, 10.4], [-3.75, 7.95, 13.77], [-2.5, 7.22, 13.77], [-2.5, 7.22, 17.0], [-3.75, 7.95, 17.0], [-3.75, 7.95, 20.35], [-2.5, 7.23, 20.35], [-2.49, 7.22, 23.65], [-3.74, 7.94, 23.86], [2.52, 1.44, 7.07], [3.77, 0.72, 7.07], [3.74, 0.71, 10.4], [2.49, 1.44, 10.4], [2.5, 1.44, 13.77], [3.75, 0.72, 13.77], [3.75, 0.72, 17.0], [2.5, 1.44, 17.0], [2.51, 1.45, 20.34], [3.76, 0.73, 20.35], [3.75, 0.72, 23.62], [2.5, 1.45, 23.62], [1.27, 3.61, 7.07], [2.52, 2.89, 7.07], [2.49, 2.88, 10.4], [1.24, 3.6, 10.4], [1.25, 3.61, 13.77], [2.5, 2.89, 13.77], [2.5, 2.89, 17.0], [1.25, 3.61, 17.0], [1.26, 3.62, 20.34], [2.51, 2.9, 20.34], [2.51, 2.89, 23.61], [1.25, 3.62, 23.62], [0.02, 5.78, 7.07], [1.27, 5.06, 7.07], [1.24, 5.05, 10.4], [-0.01, 5.77, 10.4], [0.0, 5.78, 13.77], [1.25, 5.06, 13.77], [1.25, 5.06, 17.0], [0.0, 5.78, 17.0], [0.0, 5.79, 20.35], [1.26, 5.06, 20.35], [1.25, 5.06, 23.54], [-0.0, 5.78, 23.52], [-1.23, 7.95, 7.07], [0.02, 7.22, 7.07], [-0.01, 7.21, 10.4], [-1.26, 7.94, 10.4], [-1.25, 7.95, 13.77], [0.0, 7.22, 13.77], [0.0, 7.22, 17.0], [-1.25, 7.95, 17.0], [-1.25, 7.95, 20.35], [0.0, 7.23, 20.35], [0.0, 7.23, 23.54], [-1.25, 7.95, 23.55], [5.02, 1.44, 7.07], [6.27, 0.72, 7.07], [6.25, 0.71, 10.4], [4.99, 1.44, 10.4], [5.0, 1.44, 13.77], [6.26, 0.72, 13.77], [6.26, 0.72, 17.0], [5.0, 1.44, 17.0], [5.01, 1.45, 20.35], [6.26, 0.73, 20.36], [6.25, 0.72, 23.63], [5.0, 1.45, 23.62], [3.77, 3.61, 7.07], [5.02, 2.89, 7.07], [5.0, 2.88, 10.4], [3.74, 3.6, 10.4], [3.75, 3.61, 13.77], [5.0, 2.89, 13.77], [5.0, 2.89, 17.0], [3.75, 3.61, 17.0], [3.76, 3.62, 20.34], [5.01, 2.9, 20.35], [5.0, 2.9, 23.62], [3.75, 3.62, 23.58], [2.52, 5.78, 7.07], [3.77, 5.06, 7.07], [3.74, 5.05, 10.4], [2.49, 5.77, 10.4], [2.5, 5.78, 13.77], [3.75, 5.06, 13.77], [3.75, 5.06, 17.0], [2.5, 5.78, 17.0], [2.51, 5.79, 20.35], [3.76, 5.06, 20.34], [3.76, 5.06, 23.61], [2.5, 5.78, 23.62], [1.27, 7.95, 7.07], [2.52, 7.22, 7.07], [2.49, 7.21, 10.4], [1.24, 7.94, 10.4], [1.25, 7.95, 13.77], [2.5, 7.22, 13.77], [2.5, 7.22, 17.0], [1.25, 7.95, 17.0], [1.26, 7.95, 20.35], [2.51, 7.23, 20.35], [2.5, 7.23, 23.62], [1.25, 7.95, 23.55], [7.52, 1.44, 7.07], [8.77, 0.72, 7.07], [8.75, 0.71, 10.4], [7.5, 1.44, 10.4], [7.51, 1.44, 13.77], [8.76, 0.72, 13.77], [8.76, 0.72, 17.0], [7.51, 1.44, 17.0], [7.51, 1.45, 20.35], [8.76, 0.73, 20.35], [8.76, 0.72, 23.73], [7.5, 1.45, 23.73], [6.27, 3.61, 7.07], [7.52, 2.89, 7.07], [7.5, 2.88, 10.4], [6.25, 3.6, 10.4], [6.26, 3.61, 13.77], [7.51, 2.89, 13.77], [7.51, 2.89, 17.0], [6.26, 3.61, 17.0], [6.26, 3.62, 20.35], [7.51, 2.9, 20.35], [7.51, 2.9, 23.63], [6.26, 3.62, 23.62], [5.02, 5.78, 7.07], [6.27, 5.06, 7.07], [6.25, 5.05, 10.4], [4.99, 5.77, 10.4], [5.0, 5.78, 13.77], [6.26, 5.06, 13.77], [6.26, 5.06, 17.0], [5.0, 5.78, 17.0], [5.01, 5.79, 20.34], [6.26, 5.06, 20.35], [6.26, 5.06, 23.62], [5.0, 5.79, 23.61], [3.77, 7.95, 7.07], [5.02, 7.22, 7.07], [5.0, 7.21, 10.4], [3.74, 7.94, 10.4], [3.75, 7.95, 13.77], [5.0, 7.22, 13.77], [5.0, 7.22, 17.0], [3.75, 7.95, 17.0], [3.76, 7.95, 20.35], [5.01, 7.23, 20.35], [5.0, 7.22, 23.73], [3.76, 7.95, 23.67], [-0.08, 2.0, 36.13], [-2.58, 6.33, 36.02], [7.43, 3.44, 36.02], [-0.09, 4.88, 36.02], [1.58, 4.88, 33.72], [-0.91, 3.43, 33.74], [-0.91, 6.34, 33.74], [1.57, 1.99, 33.74], [-1.75, 4.88, 31.38], [0.75, 0.55, 31.38], [0.75, 3.44, 31.38], [8.26, 1.99, 31.38], [-0.08, 2.0, 29.04], [-2.59, 6.33, 29.05], [7.42, 3.42, 29.04], [-0.06, 4.88, 29.04], [1.59, 4.88, 26.66], [-0.93, 3.46, 26.74], [-0.93, 6.32, 26.76], [1.61, 1.99, 26.76], [4.93, 4.89, 36.13], [7.43, 0.55, 36.02], [2.42, 6.33, 36.02], [4.92, 7.77, 36.02], [-3.42, 7.77, 33.72], [4.1, 6.32, 33.74], [9.1, 0.56, 33.74], [6.58, 4.88, 33.74], [3.26, 7.77, 31.38], [5.76, 3.44, 31.38], [5.76, 6.33, 31.38], [3.26, 4.88, 31.38], [4.92, 4.88, 29.04], [7.42, 0.56, 29.03], [2.41, 6.32, 29.03], [4.93, 7.77, 29.05], [-3.43, 7.78, 26.67], [4.09, 6.34, 26.76], [9.09, 0.53, 26.75], [6.61, 4.89, 26.75], [-0.08, 7.78, 36.13], [2.42, 3.44, 36.02], [2.42, 0.55, 36.02], [4.92, 2.0, 36.02], [6.59, 1.99, 33.72], [4.1, 0.54, 33.74], [4.09, 3.45, 33.74], [1.57, 7.77, 33.74], [3.26, 1.99, 31.38], [0.75, 6.33, 31.38], [5.76, 0.55, 31.38], [-1.75, 7.77, 31.38], [-0.08, 7.77, 29.05], [2.42, 3.45, 29.04], [2.41, 0.54, 29.05], [4.94, 2.0, 29.03], [6.61, 1.99, 26.63], [4.08, 0.55, 26.75], [4.08, 3.42, 26.73], [1.6, 7.78, 26.74]], "relaxed_positions_A": [[0.02, 1.44, 7.07], [1.27, 0.72, 7.07], [1.24, 0.71, 10.4], [-0.01, 1.44, 10.4], [0.0, 1.44, 13.77], [1.25, 0.72, 13.77], [1.25, 0.72, 17.0], [0.0, 1.44, 17.0], [0.0, 1.46, 20.32], [1.25, 0.74, 20.32], [1.25, 0.74, 23.68], [-0.0, 1.45, 23.61], [-1.23, 3.61, 7.07], [0.02, 2.89, 7.07], [-0.01, 2.88, 10.4], [-1.26, 3.6, 10.4], [-1.25, 3.61, 13.77], [0.0, 2.89, 13.77], [0.0, 2.89, 17.0], [-1.25, 3.61, 17.0], [-1.25, 3.63, 20.31], [0.0, 2.9, 20.31], [-0.0, 2.89, 23.62], [-1.25, 3.62, 23.57], [-2.49, 5.78, 7.07], [-1.23, 5.06, 7.07], [-1.26, 5.05, 10.4], [-2.51, 5.77, 10.4], [-2.5, 5.78, 13.77], [-1.25, 5.06, 13.77], [-1.25, 5.06, 17.0], [-2.5, 5.78, 17.0], [-2.5, 5.79, 20.31], [-1.25, 5.07, 20.3], [-1.25, 5.06, 23.57], [-2.5, 5.78, 23.57], [-3.74, 7.95, 7.07], [-2.49, 7.22, 7.07], [-2.51, 7.21, 10.4], [-3.76, 7.94, 10.4], [-3.75, 7.95, 13.77], [-2.5, 7.22, 13.77], [-2.5, 7.22, 17.0], [-3.75, 7.95, 17.0], [-3.75, 7.96, 20.31], [-2.5, 7.24, 20.31], [-2.49, 7.22, 23.6], [-3.75, 7.95, 23.77], [2.52, 1.44, 7.07], [3.77, 0.72, 7.07], [3.74, 0.71, 10.4], [2.49, 1.44, 10.4], [2.5, 1.44, 13.77], [3.75, 0.72, 13.77], [3.75, 0.72, 17.0], [2.5, 1.44, 17.0], [2.5, 1.46, 20.31], [3.75, 0.74, 20.31], [3.75, 0.72, 23.62], [2.5, 1.45, 23.61], [1.27, 3.61, 7.07], [2.52, 2.89, 7.07], [2.49, 2.88, 10.4], [1.24, 3.6, 10.4], [1.25, 3.61, 13.77], [2.5, 2.89, 13.77], [2.5, 2.89, 17.0], [1.25, 3.61, 17.0], [1.25, 3.63, 20.31], [2.5, 2.9, 20.31], [2.5, 2.89, 23.62], [1.25, 3.62, 23.61], [0.02, 5.78, 7.07], [1.27, 5.06, 7.07], [1.24, 5.05, 10.4], [-0.01, 5.77, 10.4], [0.0, 5.78, 13.77], [1.25, 5.06, 13.77], [1.25, 5.06, 17.0], [0.0, 5.78, 17.0], [0.0, 5.79, 20.3], [1.25, 5.07, 20.31], [1.25, 5.06, 23.53], [-0.0, 5.78, 23.53], [-1.23, 7.95, 7.07], [0.02, 7.22, 7.07], [-0.01, 7.21, 10.4], [-1.26, 7.94, 10.4], [-1.25, 7.95, 13.77], [0.0, 7.22, 13.77], [0.0, 7.22, 17.0], [-1.25, 7.95, 17.0], [-1.25, 7.96, 20.31], [0.0, 7.24, 20.3], [-0.0, 7.23, 23.56], [-1.25, 7.95, 23.55], [5.02, 1.44, 7.07], [6.27, 0.72, 7.07], [6.25, 0.71, 10.4], [4.99, 1.44, 10.4], [5.0, 1.44, 13.77], [6.26, 0.72, 13.77], [6.26, 0.72, 17.0], [5.0, 1.44, 17.0], [5.0, 1.46, 20.31], [6.26, 0.74, 20.31], [6.25, 0.72, 23.6], [5.01, 1.45, 23.61], [3.77, 3.61, 7.07], [5.02, 2.89, 7.07], [5.0, 2.88, 10.4], [3.74, 3.6, 10.4], [3.75, 3.61, 13.77], [5.0, 2.89, 13.77], [5.0, 2.89, 17.0], [3.75, 3.61, 17.0], [3.75, 3.63, 20.31], [5.01, 2.9, 20.31], [5.0, 2.9, 23.61], [3.75, 3.62, 23.59], [2.52, 5.78, 7.07], [3.77, 5.06, 7.07], [3.74, 5.05, 10.4], [2.49, 5.77, 10.4], [2.5, 5.78, 13.77], [3.75, 5.06, 13.77], [3.75, 5.06, 17.0], [2.5, 5.78, 17.0], [2.5, 5.79, 20.31], [3.75, 5.07, 20.31], [3.76, 5.06, 23.62], [2.5, 5.78, 23.61], [1.27, 7.95, 7.07], [2.52, 7.22, 7.07], [2.49, 7.21, 10.4], [1.24, 7.94, 10.4], [1.25, 7.95, 13.77], [2.5, 7.22, 13.77], [2.5, 7.22, 17.0], [1.25, 7.95, 17.0], [1.25, 7.96, 20.31], [2.5, 7.24, 20.31], [2.5, 7.23, 23.63], [1.25, 7.95, 23.55], [7.52, 1.44, 7.07], [8.77, 0.72, 7.07], [8.75, 0.71, 10.4], [7.5, 1.44, 10.4], [7.51, 1.44, 13.77], [8.76, 0.72, 13.77], [8.76, 0.72, 17.0], [7.51, 1.44, 17.0], [7.51, 1.46, 20.31], [8.76, 0.74, 20.32], [8.76, 0.72, 23.69], [7.5, 1.45, 23.69], [6.27, 3.61, 7.07], [7.52, 2.89, 7.07], [7.5, 2.88, 10.4], [6.25, 3.6, 10.4], [6.26, 3.61, 13.77], [7.51, 2.89, 13.77], [7.51, 2.89, 17.0], [6.26, 3.61, 17.0], [6.26, 3.63, 20.31], [7.51, 2.9, 20.31], [7.51, 2.9, 23.6], [6.26, 3.61, 23.6], [5.02, 5.78, 7.07], [6.27, 5.06, 7.07], [6.25, 5.05, 10.4], [4.99, 5.77, 10.4], [5.0, 5.78, 13.77], [6.26, 5.06, 13.77], [6.26, 5.06, 17.0], [5.0, 5.78, 17.0], [5.01, 5.79, 20.31], [6.26, 5.07, 20.31], [6.25, 5.06, 23.62], [5.0, 5.78, 23.59], [3.77, 7.95, 7.07], [5.02, 7.22, 7.07], [5.0, 7.21, 10.4], [3.74, 7.94, 10.4], [3.75, 7.95, 13.77], [5.0, 7.22, 13.77], [5.0, 7.22, 17.0], [3.75, 7.95, 17.0], [3.75, 7.96, 20.32], [5.01, 7.24, 20.32], [5.0, 7.22, 23.68], [3.75, 7.95, 23.64], [-0.07, 2.0, 36.12], [-2.58, 6.34, 36.01], [7.43, 3.44, 36.01], [-0.08, 4.89, 36.01], [1.59, 4.89, 33.71], [-0.9, 3.43, 33.73], [-0.9, 6.35, 33.73], [1.58, 2.0, 33.73], [-1.74, 4.89, 31.37], [0.76, 0.55, 31.37], [0.76, 3.44, 31.37], [8.27, 2.0, 31.37], [-0.08, 2.0, 29.04], [-2.59, 6.34, 29.02], [7.42, 3.42, 29.01], [-0.06, 4.88, 29.01], [1.59, 4.87, 26.65], [-0.93, 3.45, 26.72], [-0.92, 6.32, 26.73], [1.61, 1.98, 26.74], [4.93, 4.89, 36.12], [7.43, 0.56, 36.01], [2.43, 6.33, 36.01], [4.92, 7.78, 36.01], [-3.42, 7.78, 33.71], [4.1, 6.32, 33.73], [9.1, 0.57, 33.73], [6.58, 4.89, 33.73], [3.26, 7.78, 31.37], [5.76, 3.44, 31.37], [5.76, 6.33, 31.37], [3.26, 4.89, 31.37], [4.93, 4.88, 29.04], [7.42, 0.56, 29.01], [2.41, 6.31, 29.01], [4.94, 7.78, 29.02], [-3.42, 7.77, 26.67], [4.09, 6.35, 26.74], [9.09, 0.53, 26.74], [6.61, 4.88, 26.74], [-0.07, 7.78, 36.12], [2.43, 3.45, 36.01], [2.43, 0.56, 36.01], [4.92, 2.0, 36.01], [6.59, 2.0, 33.71], [4.1, 0.54, 33.73], [4.1, 3.46, 33.73], [1.58, 7.78, 33.73], [3.26, 2.0, 31.37], [0.76, 6.33, 31.37], [5.76, 0.55, 31.37], [-1.74, 7.78, 31.37], [-0.08, 7.77, 29.04], [2.42, 3.45, 29.01], [2.42, 0.54, 29.03], [4.94, 2.0, 29.01], [6.59, 1.98, 26.64], [4.07, 0.56, 26.74], [4.08, 3.43, 26.72], [1.61, 7.77, 26.73]], "largest_force_eV_per_A": 0.039}, "run_times": ["structure search with the learned potential PET-MAD and D3 (252 atoms): 1,220 s on 16 vCPUs (AMD EPYC).", "r²SCAN+rVV10 potentials and edges of a bulk crystal in our DFT code (4 atoms): 3 s on 16 vCPUs (AMD EPYC).", "HSE06 band edges of a bulk crystal in our DFT code (4 atoms): 4 s on 16 vCPUs (AMD EPYC).", "r²SCAN+rVV10 relaxation of a slab in our DFT code, 3 runs (60 to 252 atoms): 29 to 478 s each on 16 vCPUs (AMD EPYC, Intel Xeon).", "r²SCAN+rVV10 single point of a slab in our DFT code, 3 runs (60 to 252 atoms): 30 to 575 s each on 16 vCPUs (AMD EPYC)."]}